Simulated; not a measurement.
{"series": "Competing phases: a (hkl) superlattice of perovskite BaTiO₃ and BaSnO₃, with 2 and 2 planes of cations in turn, stress-free", "what_changes": "the layers' plane", "about": "These values are gathered from the members' own records, and the series may have further members that aren't given here. A pair of members is compared in the methods that have both. The methods disagree on it if two put it in opposite orders, each by more than any stated margin, and it's otherwise too close to tell if one is within that margin. Signs are counted likewise. A percentage is null where the mean size is within the margin. Agreement between methods doesn't show that they're right.", "quantities": [{"quantity": "its energy over the compounds into which it could split, in meV per formula unit", "methods_and_checks": ["DFT in VASP at 0 K, in small ordered cells, from structures that the learned potential PET-MAD proposed. Each functional has its own relaxations, but for HSE06, which is on the r²SCAN+rVV10 structures. For such cells it has no check against measurements."], "members": [{"member": "(001)", "r²SCAN+rVV10": 6.3, "PBEsol": 10.0, "LDA": 17.2, "HSE06": 6.0}, {"member": "(110)", "r²SCAN+rVV10": 0.7, "PBEsol": 0.3, "LDA": 2.0, "HSE06": 1.1}, {"member": "(111)", "r²SCAN+rVV10": 9.3, "PBEsol": 4.2, "LDA": -4.8, "HSE06": 26.8}], "agreement": {"margin": 1.5, "all methods": {"on_each_member's_sign": {"agree": 1, "disagree": 1, "too_close_to_tell": 1}, "on_each_pair's_order": {"agree": 1, "disagree": 2}}, "PBEsol against r²SCAN+rVV10": {"on_each_member's_sign": {"agree": 2, "disagree": 0, "too_close_to_tell": 1}, "on_each_pair's_order": {"agree": 2, "disagree": 1}, "mean_difference": -0.6, "mean_absolute_difference_as_percent_of_the_mean_size": 56.4, "mean_absolute_difference_in_changes_between_members_as_percent_of_their_mean_size": 102.3}, "LDA against r²SCAN+rVV10": {"on_each_member's_sign": {"agree": 1, "disagree": 1, "too_close_to_tell": 1}, "on_each_pair's_order": {"agree": 1, "disagree": 2}, "mean_difference": -0.633, "mean_absolute_difference_as_percent_of_the_mean_size": 161.3, "mean_absolute_difference_in_changes_between_members_as_percent_of_their_mean_size": 290.7}, "HSE06 against r²SCAN+rVV10": {"on_each_member's_sign": {"agree": 2, "disagree": 0, "too_close_to_tell": 1}, "on_each_pair's_order": {"agree": 3, "disagree": 0}, "mean_difference": 5.87, "mean_absolute_difference_as_percent_of_the_mean_size": 111.7, "mean_absolute_difference_in_changes_between_members_as_percent_of_their_mean_size": 207.0}}}]}